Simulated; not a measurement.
{"material": "amorphous Si₆₈Sc₁₄Mg₁₀Al₈ oxynitride with 23% N", "family": "silicate, aluminate and oxynitride glasses", "design": {"Al": 8, "Mg": 10, "Sr": 0, "La": 0, "Y": 0, "Sc": 14, "Ta": 0, "Ti": 0, "nitrogen": 23}, "nominal_atomic_percent": {"Si": 26.1, "Sc": 5.37, "Mg": 3.84, "Al": 3.07, "O": 47.45, "N": 14.17}, "method": "One small cell of this glass, which a learned potential quenched from the melt. r²SCAN in the DFT code relaxed the atoms without spin, in a cell whose volume the potential had set, and HSE06 was run on the result. A gap lies between a cell's highest filled and lowest empty levels at Γ, so tail and defect states count. The formation energy is from the elements' crystals and O₂ and N₂ molecules, with no correction. The quench is many orders of magnitude faster than any real melt's, and the glass has no hydrogen or pores, so a deposited film may be denser or lighter. This composition may crystallise, unmix or lose nitrogen when it is really melted.", "check_against_measurements": "None of these values has been checked against measurements.", "atoms_in_the_cell": {"Al": 2, "Mg": 3, "N": 11, "O": 37, "Sc": 5, "Si": 20}, "shows_crystalline_order": false, "formation_energy_ev_per_atom": -2.562, "r2scan_gap_ev": 2.174, "hse06_gap_ev": 3.382, "relaxation": {"converged": true, "steps": 7, "energy_change_ev": -0.109, "largest_force_left_ev_per_angstrom": 0.024}, "structure_from_the_learned_potential": {"cubic_cell_side_angstrom": 9.974, "positions_angstrom": {"Al": [[4.477, 3.129, 0.896], [0.597, 6.832, 5.156]], "Mg": [[7.316, 8.662, 5.716], [8.858, 4.193, 6.769], [0.037, 1.828, 8.383]], "N": [[7.001, 7.161, 4.268], [8.185, 9.456, 3.07], [4.032, 4.675, 9.941], [3.027, 9.584, 0.543], [0.57, 2.967, 6.55], [0.893, 9.204, 2.972], [1.357, 5.289, 1.188], [5.223, 6.182, 7.754], [8.812, 7.243, 1.762], [2.392, 1.035, 5.793], [8.735, 4.154, 1.384]], "O": [[3.077, 4.618, 3.224], [0.642, 1.264, 0.807], [9.226, 9.973, 8.798], [6.592, 0.516, 4.973], [1.807, 4.623, 8.406], [9.213, 5.758, 9.507], [8.729, 3.316, 8.598], [2.556, 7.01, 9.447], [5.231, 8.308, 6.082], [2.867, 4.518, 5.897], [2.915, 7.181, 2.695], [3.721, 9.304, 3.753], [9.388, 8.184, 5.201], [5.056, 5.479, 4.643], [2.538, 9.093, 7.83], [1.128, 2.579, 3.821], [0.465, 5.605, 6.402], [5.39, 3.41, 7.909], [6.722, 4.801, 9.569], [0.722, 5.879, 3.652], [5.916, 3.471, 1.808], [4.53, 2.839, 4.603], [5.654, 0.764, 2.616], [7.106, 8.491, 7.774], [2.103, 7.733, 5.024], [7.247, 9.58, 0.333], [4.797, 8.541, 8.947], [2.834, 2.375, 1.212], [5.023, 1.69, 9.867], [2.099, 1.484, 8.67], [4.413, 1.029, 7.325], [5.943, 8.009, 2.189], [7.903, 2.12, 2.953], [6.888, 1.11, 8.087], [7.395, 4.595, 3.634], [7.374, 5.123, 6.158], [9.707, 0.786, 5.061]], "Sc": [[5.251, 9.629, 1.026], [4.423, 0.923, 4.938], [4.893, 7.595, 4.12], [9.393, 9.355, 1.181], [0.876, 3.022, 1.99]], "Si": [[6.783, 5.544, 4.772], [9.649, 9.425, 4.124], [2.505, 5.389, 9.679], [7.385, 3.587, 2.401], [8.259, 4.409, 9.653], [2.292, 8.51, 3.591], [5.463, 1.862, 8.303], [2.245, 1.077, 0.354], [3.145, 8.49, 9.229], [7.626, 9.766, 8.736], [0.99, 1.866, 5.286], [5.298, 4.891, 8.73], [2.04, 5.78, 2.721], [5.521, 7.753, 7.626], [1.514, 4.382, 6.806], [3.877, 4.282, 4.639], [2.777, 0.662, 7.353], [9.539, 5.822, 1.16], [7.503, 7.783, 2.747], [7.052, 0.789, 3.425]]}}, "structure_relaxed_by_dft": {"cubic_cell_side_angstrom": 9.974, "positions_angstrom": {"Al": [[4.485, 3.123, 0.906], [0.604, 6.856, 5.194]], "Mg": [[7.311, 8.652, 5.726], [8.875, 4.215, 6.762], [0.015, 1.834, 8.337]], "N": [[6.987, 7.154, 4.263], [8.189, 9.447, 3.069], [4.03, 4.645, 9.927], [3.012, 9.58, 0.517], [0.575, 2.979, 6.533], [0.885, 9.214, 2.981], [1.362, 5.309, 1.2], [5.154, 6.179, 7.765], [8.809, 7.228, 1.758], [2.38, 1.031, 5.785], [8.722, 4.153, 1.378]], "O": [[3.074, 4.633, 3.233], [0.633, 1.269, 0.823], [9.227, 0.014, 8.772], [6.571, 0.474, 4.934], [1.814, 4.621, 8.406], [9.223, 5.741, 9.513], [8.724, 3.315, 8.581], [2.574, 7.002, 9.44], [5.242, 8.306, 6.094], [2.869, 4.517, 5.889], [2.912, 7.198, 2.728], [3.732, 9.319, 3.76], [9.359, 8.19, 5.198], [5.074, 5.464, 4.659], [2.556, 9.082, 7.803], [1.117, 2.57, 3.805], [0.469, 5.614, 6.425], [5.4, 3.402, 7.891], [6.723, 4.816, 9.556], [0.736, 5.902, 3.683], [5.923, 3.476, 1.825], [4.507, 2.832, 4.568], [5.682, 0.787, 2.561], [7.114, 8.471, 7.781], [2.076, 7.796, 5.042], [7.274, 9.566, 0.335], [4.811, 8.553, 8.949], [2.824, 2.364, 1.211], [5.016, 1.691, 9.862], [2.065, 1.47, 8.662], [4.406, 1.028, 7.317], [5.946, 8.026, 2.184], [7.903, 2.125, 2.996], [6.874, 1.087, 8.098], [7.431, 4.589, 3.661], [7.401, 5.161, 6.176], [9.697, 0.79, 5.063]], "Sc": [[5.271, 9.62, 1.019], [4.422, 0.927, 4.943], [4.897, 7.592, 4.136], [9.402, 9.345, 1.209], [0.884, 3.002, 1.998]], "Si": [[6.792, 5.541, 4.789], [9.646, 9.421, 4.131], [2.515, 5.381, 9.682], [7.393, 3.585, 2.423], [8.256, 4.41, 9.64], [2.295, 8.537, 3.605], [5.455, 1.854, 8.301], [2.23, 1.071, 0.344], [3.156, 8.489, 9.2], [7.634, 9.749, 8.733], [0.985, 1.869, 5.282], [5.298, 4.876, 8.72], [2.037, 5.799, 2.745], [5.52, 7.737, 7.633], [1.526, 4.4, 6.806], [3.881, 4.287, 4.639], [2.774, 0.66, 7.35], [9.536, 5.808, 1.16], [7.499, 7.773, 2.738], [7.054, 0.782, 3.403]]}}, "run_times": ["a learned potential's quench at 7 K/ps in LAMMPS, 4 melts to a run, 4 runs (399 to 401 atoms): 3,622 to 3,693 s each on 4 vCPUs (AMD EPYC, Intel Xeon).", "a learned potential's quench of 6 small cells in LAMMPS (78 atoms): 374 s on 4 vCPUs (AMD EPYC).", "r²SCAN relaxation, 6 runs (78 to 81 atoms): 25 to 59 s each on 16 vCPUs (Intel Xeon).", "r²SCAN single point, 6 runs (78 to 81 atoms): 7 to 13 s each on 16 vCPUs (Intel Xeon).", "HSE06 single point, 6 runs (78 to 81 atoms): 17 to 40 s each on 16 vCPUs (Intel Xeon)."]}